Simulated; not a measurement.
{"material": "C2/m Nb₆C₅(021) on P4mm PbTiO₃(100)", "family": "metals on semiconductors and insulators", "design": {"substrate": "PbTiO3", "film": "Nb6C5", "fit": 1}, "method": "One abrupt interface between two stoichiometric slabs in vacuum, at 0 K, with the film strained to the substrate. Indices are on the axes of each space group's standard setting. Each crystal was relaxed beforehand in r²SCAN+rVV10 in VASP. The learned potential PET-MAD ranked its faces and endings, and with D3 chose the arrangement, and but for magnetic metals and some other magnets set the film's thinning and inner displacements and each slab's far face, which DFT holds as they are. r²SCAN+rVV10 in our DFT code (PAW, 480 eV, dipole correction) relaxed up to 6 Å on each side of the interface, and the same atoms of each slab alone, for up to three pairs of endings. The values are those of the pair with the highest work of separation less the cost of its two cuts, which is the potential's less what the bare slabs gain in DFT. Band edges are those of the unstrained bulk crystals in HSE06, plus any spin–orbit shift from r²SCAN in VASP, lined up by the atoms' potentials in each slab's middle, and followed to the interface along any field there.", "check_against_measurements": {"summary": "The barriers were compared with published measurements on 249 pairs, whatever face was measured and with a pair's two barriers related by its measured gap, and were 0.45 eV off for electrons and 0.53 for holes (root mean square), with the largest misses on wide gaps. Their differences between two substrates under one metal beat predicting none, though for electrons only narrowly without the gaps of over 5 eV, but those between two metals on one substrate didn't: they were 0.44 eV off against 0.38, though 70% of those measured at 0.2 eV or more had the right sign. The works were compared with those of 62 pairs, mostly from liquid drops on ceramics or glass and then raised by 28% (the median by which the solid metals' calculated surface energies exceed their liquids' measured surface tensions), and were 0.76 J/m² too high on average, most of all on nitrides, SiC and diamond, and their differences were worse than predicting none (1.04 against 0.54 J/m²). The dipole is unchecked. Where two metals' barriers were calculated to differ by 0.65 eV or more, the measured difference was typically a third of that, so a ranking of metals is the calculation's, and may not hold in real contacts. The 25 electron barriers that were calculated at 0.6 eV or less, with 1.5 eV or more for holes, were 0.5 eV too low on average. About a fifth of the library was added after this comparison: most of its magnets, ordered alloys and semimetals, every crystal of over 24 atoms, and those with Pr, Nd or a noble gas. Eleven electron barriers with those metals, seven of them Cr's, were then 0.77 eV off, or 0.43 without Cr on BN, which was 2.2 eV too low. Three more were stopped unfinished.", "properties": {"electron barrier": {"bar": "missed, with an error in a change of substrate of 0.63 eV, against a bar of 0.40 and 1.31 for predicting no change", "least_change_taken_as_resolved": "0.65 eV"}, "hole barrier": {"bar": "missed, with an error in a change of substrate of 0.80 eV, against a bar of 0.40 and 1.71 for predicting no change", "least_change_taken_as_resolved": "0.8 eV"}}, "failed": {"a barrier's change between two metals on one substrate": "an error of 0.44 eV, against a bar of 0.40 and 0.38 for predicting no change", "work of separation": "an error in a change of 1.04 J/m², against a bar of 0.45 and 0.54 for predicting no change"}}, "known_limit": "Against measurements of liquid metals on crystals with a gap, this method's works of separation did worse than predicting no change. They are those of ideal, clean faces, and can be many times the measured ones, above all on diamond, SiC and nitrides.", "warnings": ["Nothing tests how far the two crystals would react in time, or whether this interface could be grown. Other faces, endings or oxygen contents can give very different values."], "caution": "Some of these results are doubtful; see the notes after them.", "substrate": {"formula": "PbTiO3", "space_group": "P4mm", "lattice_lengths_A": [3.895, 3.895, 4.133], "face": "(100)", "cells_in_the_ending": 1, "outer_planes_before_relaxing": "TiO₂, PbO at 1.9 Å", "on_the_relaxed_bare_face": "each element's outermost atom lies at a depth of 0.0 Å for O, 0.2 Å for Ti and 1.8 Å for Pb", "hse06_gap_eV": 2.86, "r2scan_rvv10_gap_without_spin_orbit_coupling_eV": 2.0, "spin_orbit_coupling_included": true, "bare_ionisation_energy_eV": 6.13, "bare_electron_affinity_eV": 3.27}, "film": {"formula": "Nb6C5", "space_group": "C2/m", "lattice_lengths_A": [5.478, 9.474, 5.469], "face": "(021)", "cells_in_the_ending": 1, "outer_planes_before_relaxing": "NbC, NbC at 0.7 Å, Nb at 1.0 Å, C at 1.4 Å", "on_the_relaxed_bare_face": "each element's outermost atom lies at a depth of 0.0 Å for Nb and 0.2 Å for C", "note": "The lattice lengths are the unstrained crystal's, and the bare levels the strained film's.", "bare_work_function_eV": 3.47}, "fit": "2 cells of Nb₆C₅(021) on 5 of PbTiO₃(100), with [100] along [011], in 80.5 Å² and 213 atoms; the film is strained by +3.8% and +1.2% in the plane and −1.2% along its normal", "values": {"electron_barrier_eV": 0.29, "hole_barrier_eV": 2.57, "work_of_separation_J_per_m2": 2.11, "shortest_distance_across_A": 2.02, "interface_dipole_eV": -0.09}, "standard_errors": {"electron_barrier_eV": 0.2, "hole_barrier_eV": 0.2, "interface_dipole_eV": 0.2}, "definitions": {"electron_barrier_eV": "The substrate's conduction edge less the Fermi level.", "hole_barrier_eV": "The Fermi level less the substrate's valence edge.", "work_of_separation_J_per_m2": "The energy to part the interface into two relaxed slabs, with the film still strained.", "shortest_distance_across_A": "The shortest distance between an atom of the substrate and one of the film.", "interface_dipole_eV": "How far joining raises the film's levels against the substrate's, from where a common vacuum level puts them.", "standard_errors": "Rough allowances for tied endings, a field in a slab, charge in r²SCAN's bands or a semimetal's gap on the k-mesh. They aren't statistical, and leave out the method's own error."}, "search": ["the learned potential PET-MAD, with D3's dispersion, relaxed 96 placings of 6 pairs of endings, and has a work of separation of 2.28 J/m² for this one", "PbTiO₃ ends, before relaxing and in one cell of its face, in TiO₂, PbO at 1.9 Å", "Nb₆C₅ ends, before relaxing and in one cell of its face, in NbC, NbC at 0.7 Å, Nb at 1.0 Å, C at 1.4 Å"], "other_endings": ["in the same DFT with Nb₆C₅ ending in NbC, Nb at 0.5 Å, C at 0.8 Å, NbC at 1.3 Å, which ranks 0.22 J/m² behind: electron barrier 0.26 eV, hole barrier 2.60 eV, dipole −0.10 eV and work of separation 2.14 J/m², with a bare work function of 3.43 eV for Nb₆C₅ and Nb–O nearest across (its joined cell's furthest atom, of O, moved 2.26 Å; less sure, for charge in r²SCAN's own bands, a rearranged joined cell and the start of a reaction or of mixing)", "in the same DFT with Nb₆C₅ ending in NbC, NbC at 1.0 Å, NbC at 1.6 Å, Nb at 2.0 Å, which ranks 0.24 J/m² behind: electron barrier 0.24 eV, hole barrier 2.62 eV, dipole +0.46 eV and work of separation 2.13 J/m², with a bare work function of 3.97 eV for Nb₆C₅ and C–Ti nearest across (its joined cell's furthest atom, of O, moved 1.50 Å; less sure, for charge in r²SCAN's own bands, a rearranged joined cell and the start of a reaction or of mixing)"], "bonding": "shortest distance across 2.02 Å (C–Ti, the film's atom first); contacts within 1.17 times their covalent radii and 0.7 Å of both atoms' shortest: C–Ti 5.0 per nm² at 2.02–2.29 Å, Nb–O 12.4 per nm² at 2.05–2.32 Å, Nb–Ti 1.2 per nm² at 3.40 Å", "structure": {"cell_A": [[3.895, 4.133, 0.0], [-11.686, 8.266, 0.0], [0.0, 0.0, 46.08]], "symbols": "Pb O Ti O O Pb O Ti O O Pb O Ti O O Pb O Ti O O Pb O Ti O O Pb O Ti O O Pb O Ti O O Pb O Ti O O Pb O Ti O O Pb O Ti O O Pb O Ti O O Pb O Ti O O Pb O Ti O O Pb O Ti O O Pb O Ti O O Pb O Ti O O Pb O Ti O O Pb O Ti O O Pb O Ti O O Pb O Ti O O Pb O Ti O O Pb O Ti O O Pb O Ti O O Pb O Ti O O Pb O Ti O O Nb C Nb C Nb C Nb C Nb C Nb Nb C Nb C Nb C Nb C Nb C Nb Nb C Nb C Nb C Nb C Nb C Nb Nb C Nb C Nb C Nb C Nb C Nb Nb C Nb C Nb C Nb C Nb C Nb Nb C Nb C Nb C Nb C Nb C Nb Nb C Nb C Nb C Nb C Nb C Nb Nb C Nb C Nb C Nb C Nb C Nb", "substrate_atoms": 125, "positions_from_the_learned_potential_A": [[-7.78, 8.09, 6.89], [-5.85, 10.85, 6.87], [-5.84, 10.48, 8.72], [-5.85, 8.7, 8.74], [-7.79, 10.84, 8.75], [-7.78, 8.25, 10.75], [-5.85, 10.82, 10.73], [-5.84, 10.5, 12.66], [-5.84, 8.71, 12.66], [-7.79, 10.81, 12.66], [-7.79, 8.28, 14.61], [-5.84, 10.81, 14.61], [-5.84, 10.5, 16.56], [-5.84, 8.71, 16.56], [-7.79, 10.81, 16.56], [-7.79, 8.28, 18.5], [-5.84, 10.81, 18.5], [-5.85, 10.48, 20.35], [-5.84, 8.68, 20.35], [-7.81, 10.78, 20.45], [-7.86, 8.56, 22.0], [-5.93, 10.62, 22.26], [-5.93, 10.76, 24.03], [-6.3, 8.78, 24.4], [-7.75, 11.04, 24.36], [-3.89, 3.96, 6.89], [-1.95, 6.71, 6.87], [-1.94, 6.35, 8.72], [-1.95, 4.57, 8.74], [-3.9, 6.71, 8.75], [-3.89, 4.12, 10.75], [-1.95, 6.69, 10.73], [-1.95, 6.36, 12.66], [-1.95, 4.58, 12.66], [-3.9, 6.68, 12.66], [-3.9, 4.15, 14.61], [-1.95, 6.68, 14.61], [-1.95, 6.36, 16.56], [-1.95, 4.58, 16.56], [-3.9, 6.68, 16.56], [-3.9, 4.15, 18.5], [-1.95, 6.68, 18.5], [-1.91, 6.38, 20.32], [-1.94, 4.62, 20.59], [-3.83, 6.69, 20.58], [-3.56, 4.77, 23.57], [-2.71, 7.0, 23.83], [-2.38, 7.58, 25.62], [-1.51, 4.17, 24.5], [-4.13, 8.19, 26.07], [-3.89, 8.09, 6.89], [-5.85, 6.71, 6.87], [-5.84, 6.35, 8.72], [-5.85, 4.57, 8.74], [-7.79, 6.71, 8.75], [-3.89, 8.25, 10.75], [-5.85, 6.69, 10.73], [-5.84, 6.36, 12.66], [-5.84, 4.58, 12.66], [-7.79, 6.68, 12.66], [-3.9, 8.28, 14.61], [-5.84, 6.68, 14.61], [-5.84, 6.36, 16.56], [-5.84, 4.58, 16.56], [-7.79, 6.68, 16.56], [-3.9, 8.28, 18.5], [-5.84, 6.68, 18.5], [-5.8, 6.35, 20.48], [-5.85, 4.57, 20.56], [-7.77, 6.66, 20.46], [-3.85, 8.41, 22.39], [-5.79, 6.74, 22.48], [-6.33, 6.86, 24.28], [-5.38, 5.44, 24.98], [-7.96, 6.23, 24.19], [-7.78, 12.23, 6.89], [1.95, 2.58, 6.87], [1.95, 2.21, 8.72], [-9.74, 8.7, 8.74], [-0.0, 2.58, 8.75], [-7.78, 12.38, 10.75], [1.94, 2.56, 10.73], [1.95, 2.23, 12.66], [-9.74, 8.71, 12.66], [-0.0, 2.54, 12.66], [-0.0, 0.02, 14.61], [1.95, 2.54, 14.61], [1.95, 2.23, 16.56], [-9.74, 8.71, 16.56], [-0.0, 2.54, 16.56], [-0.0, 0.02, 18.5], [1.95, 2.54, 18.5], [1.86, 2.32, 20.44], [-9.76, 8.76, 20.51], [0.01, 2.58, 20.45], [-0.25, 0.21, 22.32], [1.92, 2.63, 22.52], [-9.45, 10.2, 24.47], [-9.43, 8.48, 24.0], [0.3, 2.07, 24.87], [0.01, 3.96, 6.89], [-1.95, 2.58, 6.87], [-1.94, 2.21, 8.72], [1.94, 4.57, 8.74], [-0.0, 6.71, 8.75], [0.01, 4.12, 10.75], [-1.95, 2.56, 10.73], [-1.95, 2.23, 12.66], [1.95, 4.58, 12.66], [-0.0, 6.68, 12.66], [-0.0, 4.15, 14.61], [-1.95, 2.54, 14.61], [-1.95, 2.23, 16.56], [1.95, 4.58, 16.56], [-0.0, 6.68, 16.56], [-0.0, 4.15, 18.5], [-1.95, 2.54, 18.5], [-2.05, 2.28, 20.6], [1.98, 4.58, 20.47], [-0.05, 6.65, 20.57], [-0.1, 4.07, 22.53], [-1.74, 2.37, 22.44], [-1.59, 2.37, 25.23], [1.38, 4.89, 25.75], [-4.09, 2.96, 25.51], [-3.61, 4.37, 39.21], [-1.7, 3.75, 38.98], [0.3, 3.02, 38.61], [-3.31, 6.29, 38.6], [-1.16, 5.64, 38.11], [0.94, 4.89, 38.02], [3.02, 4.04, 37.61], [-4.47, 3.51, 37.47], [-2.39, 2.61, 37.16], [-0.22, 2.08, 36.83], [-4.01, 5.5, 36.53], [0.48, 4.12, 35.85], [2.54, 3.41, 35.68], [-1.13, 6.95, 35.35], [0.99, 6.14, 35.1], [-0.76, 1.38, 34.89], [-4.48, 4.72, 34.52], [-2.34, 3.94, 34.16], [-0.19, 3.32, 33.95], [1.92, 2.49, 33.72], [-1.74, 6.06, 33.38], [0.29, 5.37, 33.16], [-4.91, 3.95, 32.45], [-2.88, 3.26, 32.23], [-0.71, 2.7, 31.88], [1.41, 1.86, 31.66], [-2.28, 5.38, 31.44], [-0.15, 4.59, 31.09], [1.97, 3.81, 30.7], [-1.7, 7.33, 30.54], [0.42, 6.49, 30.25], [-1.31, 1.78, 29.94], [0.71, 1.07, 29.75], [-0.63, 3.8, 29.03], [1.43, 3.11, 28.77], [-2.19, 6.65, 28.53], [-0.12, 5.84, 28.22], [2.04, 5.23, 27.94], [-11.42, 8.52, 27.6], [-3.46, 3.73, 27.36], [-1.28, 3.06, 27.05], [0.84, 2.1, 26.95], [-2.82, 5.72, 26.52], [-0.81, 5.11, 26.32], [-9.45, 8.5, 39.21], [-7.54, 7.88, 38.98], [-5.54, 7.15, 38.61], [-9.16, 10.43, 38.6], [-7.01, 9.78, 38.11], [-4.9, 9.02, 38.02], [-2.82, 8.17, 37.61], [-10.31, 7.65, 37.47], [-8.24, 6.74, 37.16], [-6.07, 6.21, 36.83], [-9.86, 9.64, 36.53], [-5.36, 8.26, 35.85], [-3.31, 7.54, 35.68], [-6.98, 11.08, 35.35], [-4.86, 10.27, 35.1], [-6.6, 5.52, 34.89], [-10.32, 8.85, 34.52], [-8.18, 8.07, 34.16], [-6.03, 7.46, 33.95], [-3.92, 6.62, 33.72], [-7.58, 10.19, 33.38], [-5.55, 9.5, 33.16], [-10.75, 8.08, 32.45], [-8.73, 7.4, 32.23], [-6.55, 6.83, 31.88], [-4.43, 6.0, 31.66], [-8.13, 9.52, 31.44], [-6.0, 8.72, 31.08], [-3.87, 7.95, 30.72], [-7.56, 11.44, 30.51], [-5.43, 10.62, 30.24], [-7.15, 5.91, 29.94], [-5.12, 5.21, 29.72], [-6.46, 7.91, 29.05], [-4.39, 7.24, 28.83], [-8.1, 10.83, 28.45], [-6.01, 9.91, 28.12], [-3.78, 9.38, 27.92], [-5.59, 4.38, 27.63], [-9.34, 7.79, 27.5], [-7.17, 7.14, 26.96], [-4.85, 6.32, 26.95], [-8.84, 9.72, 26.54], [-6.91, 9.08, 26.36]], "relaxed_positions_A": [[-7.78, 8.09, 6.89], [-5.85, 10.85, 6.87], [-5.84, 10.48, 8.72], [-5.85, 8.7, 8.74], [-7.79, 10.84, 8.75], [-7.78, 8.25, 10.75], [-5.85, 10.82, 10.73], [-5.84, 10.5, 12.66], [-5.84, 8.71, 12.66], [-7.79, 10.81, 12.66], [-7.79, 8.28, 14.61], [-5.84, 10.81, 14.61], [-5.84, 10.5, 16.56], [-5.84, 8.71, 16.56], [-7.79, 10.81, 16.56], [-7.79, 8.28, 18.5], [-5.84, 10.81, 18.5], [-5.83, 10.48, 20.41], [-5.84, 8.67, 20.34], [-7.82, 10.78, 20.44], [-7.8, 8.57, 22.03], [-5.97, 10.52, 22.28], [-5.99, 10.81, 24.14], [-6.34, 8.78, 24.4], [-7.83, 11.15, 24.27], [-3.89, 3.96, 6.89], [-1.95, 6.71, 6.87], [-1.94, 6.35, 8.72], [-1.95, 4.57, 8.74], [-3.9, 6.71, 8.75], [-3.89, 4.12, 10.75], [-1.95, 6.69, 10.73], [-1.95, 6.36, 12.66], [-1.95, 4.58, 12.66], [-3.9, 6.68, 12.66], [-3.9, 4.15, 14.61], [-1.95, 6.68, 14.61], [-1.95, 6.36, 16.56], [-1.95, 4.58, 16.56], [-3.9, 6.68, 16.56], [-3.9, 4.15, 18.5], [-1.95, 6.68, 18.5], [-1.91, 6.41, 20.33], [-1.92, 4.66, 20.63], [-3.84, 6.69, 20.54], [-3.55, 4.8, 23.54], [-2.75, 6.99, 23.85], [-2.36, 7.57, 25.63], [-1.5, 4.14, 24.5], [-4.16, 8.16, 26.07], [-3.89, 8.09, 6.89], [-5.85, 6.71, 6.87], [-5.84, 6.35, 8.72], [-5.85, 4.57, 8.74], [-7.79, 6.71, 8.75], [-3.89, 8.25, 10.75], [-5.85, 6.69, 10.73], [-5.84, 6.36, 12.66], [-5.84, 4.58, 12.66], [-7.79, 6.68, 12.66], [-3.9, 8.28, 14.61], [-5.84, 6.68, 14.61], [-5.84, 6.36, 16.56], [-5.84, 4.58, 16.56], [-7.79, 6.68, 16.56], [-3.9, 8.28, 18.5], [-5.84, 6.68, 18.5], [-5.78, 6.35, 20.48], [-5.85, 4.57, 20.55], [-7.78, 6.66, 20.46], [-3.89, 8.44, 22.4], [-5.79, 6.77, 22.47], [-6.36, 6.86, 24.27], [-5.39, 5.43, 24.96], [-7.98, 6.24, 24.13], [-7.78, 12.23, 6.89], [1.95, 2.58, 6.87], [1.95, 2.21, 8.72], [-9.74, 8.7, 8.74], [-0.0, 2.58, 8.75], [-7.78, 12.38, 10.75], [1.94, 2.56, 10.73], [1.95, 2.23, 12.66], [-9.74, 8.71, 12.66], [0.0, 2.54, 12.66], [0.0, 0.02, 14.61], [1.95, 2.54, 14.61], [1.95, 2.23, 16.56], [-9.74, 8.71, 16.56], [0.0, 2.54, 16.56], [0.0, 0.02, 18.5], [1.95, 2.54, 18.5], [1.88, 2.3, 20.45], [-9.77, 8.74, 20.51], [-0.01, 2.59, 20.42], [-0.17, 0.19, 22.27], [1.89, 2.59, 22.47], [-9.46, 10.22, 24.43], [-9.44, 8.49, 23.94], [0.33, 2.05, 24.85], [0.01, 3.96, 6.89], [-1.95, 2.58, 6.87], [-1.94, 2.21, 8.72], [1.94, 4.57, 8.74], [-0.0, 6.71, 8.75], [0.01, 4.12, 10.75], [-1.95, 2.56, 10.73], [-1.95, 2.23, 12.66], [1.95, 4.58, 12.66], [0.0, 6.68, 12.66], [0.0, 4.15, 14.61], [-1.95, 2.54, 14.61], [-1.95, 2.23, 16.56], [1.95, 4.58, 16.56], [0.0, 6.68, 16.56], [0.0, 4.15, 18.5], [-1.95, 2.54, 18.5], [-2.03, 2.26, 20.6], [1.95, 4.59, 20.44], [-0.04, 6.68, 20.54], [-0.09, 4.07, 22.47], [-1.72, 2.35, 22.44], [-1.56, 2.33, 25.17], [1.35, 4.88, 25.72], [-4.16, 2.91, 25.51], [-3.62, 4.3, 39.2], [-1.71, 3.68, 38.98], [0.29, 2.95, 38.61], [-3.33, 6.23, 38.6], [-1.18, 5.57, 38.11], [0.93, 4.82, 38.01], [3.01, 3.97, 37.6], [-4.48, 3.45, 37.46], [-2.41, 2.54, 37.16], [-0.24, 2.01, 36.82], [-4.03, 5.44, 36.53], [0.47, 4.05, 35.85], [2.52, 3.34, 35.68], [-1.15, 6.88, 35.35], [0.98, 6.07, 35.1], [-0.77, 1.32, 34.89], [-4.49, 4.65, 34.52], [-2.35, 3.87, 34.16], [-0.2, 3.26, 33.94], [1.91, 2.42, 33.72], [-1.75, 5.99, 33.37], [0.28, 5.3, 33.15], [-4.92, 3.88, 32.45], [-2.9, 3.19, 32.22], [-0.72, 2.63, 31.88], [1.4, 1.8, 31.66], [-2.31, 5.3, 31.46], [-0.16, 4.52, 31.08], [1.98, 3.73, 30.69], [-1.72, 7.25, 30.54], [0.41, 6.4, 30.26], [-1.33, 1.7, 29.94], [0.68, 1.01, 29.75], [-0.63, 3.73, 29.0], [1.41, 3.04, 28.77], [-2.2, 6.62, 28.52], [-0.11, 5.81, 28.23], [2.0, 5.18, 27.92], [-11.42, 8.49, 27.61], [-3.46, 3.69, 27.33], [-1.27, 3.0, 27.05], [0.84, 2.05, 26.93], [-2.81, 5.69, 26.53], [-0.83, 5.06, 26.3], [-9.46, 8.43, 39.2], [-7.55, 7.82, 38.98], [-5.55, 7.08, 38.61], [-9.17, 10.36, 38.6], [-7.02, 9.71, 38.11], [-4.92, 8.96, 38.01], [-2.84, 8.1, 37.6], [-10.32, 7.58, 37.46], [-8.25, 6.68, 37.16], [-6.08, 6.14, 36.82], [-9.87, 9.57, 36.53], [-5.37, 8.19, 35.85], [-3.32, 7.47, 35.68], [-6.99, 11.02, 35.35], [-4.87, 10.21, 35.1], [-6.62, 5.45, 34.89], [-10.33, 8.79, 34.52], [-8.19, 8.0, 34.16], [-6.04, 7.39, 33.94], [-3.93, 6.55, 33.72], [-7.59, 10.12, 33.37], [-5.56, 9.43, 33.15], [-10.77, 8.02, 32.45], [-8.74, 7.33, 32.22], [-6.56, 6.77, 31.88], [-4.45, 5.93, 31.66], [-8.15, 9.45, 31.45], [-6.01, 8.66, 31.07], [-3.87, 7.87, 30.71], [-7.57, 11.37, 30.5], [-5.44, 10.54, 30.24], [-7.17, 5.83, 29.94], [-5.15, 5.14, 29.71], [-6.46, 7.84, 29.04], [-4.41, 7.17, 28.83], [-8.11, 10.79, 28.42], [-6.02, 9.85, 28.17], [-3.79, 9.31, 27.9], [-5.6, 4.34, 27.63], [-9.36, 7.69, 27.34], [-7.15, 7.08, 26.98], [-4.84, 6.27, 26.93], [-8.81, 9.69, 26.53], [-6.86, 9.05, 26.37]], "largest_force_eV_per_A": 0.063}, "notes_on_the_results": {"warnings": ["The Fermi level has reached r²SCAN's own conduction band, whose carriers hold it back, so the barriers are less sure. The edges are read just behind the relaxed atoms.", "The joined cell has rearranged, moving an atom of O in PbTiO₃ by 2.3 Å, and another search could end elsewhere.", "The crystals have begun to react or mix, and the values include that. These atoms have lost at least half of their shortest bonds to their own crystal, and are bonded to the other: 2 O of PbTiO₃ (from Ti to Nb)."]}, "run_times": ["structure search with the learned potential PET-MAD and D3 (213 atoms): 1,233 s on 16 vCPUs (AMD EPYC).", "r²SCAN+rVV10 potentials and edges of a bulk crystal in our DFT code (5 atoms): 4 s on 16 vCPUs (AMD EPYC).", "HSE06 band edges of a bulk crystal in our DFT code (5 atoms): 10 s on 16 vCPUs (AMD EPYC).", "r²SCAN+rVV10 relaxation of a slab in our DFT code, 7 runs (88 to 213 atoms): 134 to 3,094 s each on 16 vCPUs (Intel Xeon).", "r²SCAN+rVV10 single point of a slab in our DFT code, 7 runs (88 to 213 atoms): 54 to 781 s each on 16 vCPUs (Intel Xeon)."]}